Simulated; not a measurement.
{"formula": "TiNi4As2", "space_group": "P4_2/mnm", "property": "magnetocrystalline anisotropy and orbital moments", "method": {"name": "r²SCAN with spin–orbit coupling, in the projected form, by second variation, summed by tetrahedra, without the spins' canting", "program": "dft", "known_error": "On 20 ferromagnetic metals in our tests, given their measured structures and orders, it had the measured easy direction for 16 and the anisotropy constant within a factor of two for 10, but another order can reverse its sign. r²SCAN has no unique form for spins that can tilt. On 60 random magnets with small cells, in the DFT code but with smearing, older PAW data and coarser k-meshes, the spin–orbit part in its multicollinear form, which we trust less, differed from the projected form's by a median of 21%, and had the other sign for 6."}, "notes": ["The anisotropy is for 0 K, and includes the dipolar energy. We haven't tested the orbital moments against measurements."], "caution": "Some of these results are doubtful; see the notes after them.", "structure": {"cell": {"a": 6.916, "c": 3.705}, "sites": [["Ti", "2a", 0, 0, 0], ["Ni", "8i", 0.1558, 0.5907, 0], ["As", "4f", 0.2834, 0.2834, 0]], "relaxed_in": "r²SCAN", "starting_structure": "a guess, made by putting other elements into another crystal's structure, and relaxing or resizing it with learned potentials"}, "values": {"anisotropy_constant_MJ_per_m3": 0.096, "anisotropy_energy_meV_per_magnetic_atom": 0.053, "easy_axis": "c", "direction_is_clear_of_the_k_point_error": false, "spin_magnetisation_T": 0.1, "orbital_moments_μB": {"spins along c": {"Ti": 0.009, "Ni": 0.005}, "spins along a": {"Ti": -0.001, "Ni": 0.007}}}, "ground_state": {"method": "r²SCAN", "program": "dft", "energy_above_hull_meV_per_atom": 42, "magnetic_order": "ferromagnetic"}, "notes_on_the_results": {"notes": ["Spin–orbit coupling is added to the collinear state by second variation. In r²SCAN the spin moments within atomic spheres are Ti 0.35, Ni 0.10 μB.", "The easy axis comes out as c. Spins at right angles to it, along a, cost 0.053 meV per magnetic atom more, so K = 0.096 MJ/m³, to within about 0.050 from the k-points and how they are summed. K is too near its error, so which direction is easier isn't settled.", "In meV per magnetic atom, the energy along a less that along c is made of −0.0019 from spin–orbit coupling in second variation with smearing, +0.0551 from removing the smearing and +0.0000 from the dipolar fields between the atoms (without a sample's shape). Half the change in each element's spin–orbit energy is Ti −0.0041, Ni +0.0089, As −0.0079. That splits what two elements cause together equally between them, and would add up to the first part if second order were exact. The shares leave out what removing the smearing adds, so they are at best a rough guide to which element causes the anisotropy.", "Orbital moments are means over a site's atoms, projected on orthogonalised (Löwdin) atomic orbitals, in second variation, and positive where parallel to the atom's spin.", "The anisotropy field 2|K|/M would be 2.37 T and the hardness 3.41, but no field, magnetic hardness or energy product is given as a value, since K's sign isn't settled.", "The elements' parts nearly cancel, so second variation may be far off a self-consistent result.", "The dipolar part is summed over the spin density of the run without spin–orbit coupling. It leaves out each atom's field on itself, taking an atom to be all the points that lie nearest to it.", "In its projected form, r²SCAN sees the spin density only along the direction that is being tested, so a tilt of the spins away from that direction has no exchange field. Symmetry lets the spins cant when they lie along some of these directions. The projected form leaves out the energy of that canting, which can exceed the whole anisotropy, and reverse its sign.", "By the DFT code's own check, second variation's spin–orbit part may be off even in sign, through terms of higher order in the coupling or too coarse a k-mesh.", "The finest k-mesh has 2,000 points. The directions' energies are summed on it by tetrahedra, which have no smearing but converge more slowly with the k-mesh. The density, the spin and orbital moments and the elements' shares have a Gaussian smearing of 0.1 eV. The PAW data and the cutoff, of 528 eV, are the defaults of the DFT code.", "The remaining notes are on the crystal's structure and ground state.", "DFT often gives a metal weak moments that the real one lacks, so this one's may not be real."]}, "run_times": {"this_property": ["r²SCAN single point (14 atoms, 250 k-points, spin-polarised): 25 s on 4 vCPUs (Intel Xeon).", "NumPy and SciPy, dipolar sum over the spin density: 6 s on 4 vCPUs (Intel Xeon).", "r²SCAN single point with force-theorem magnetic anisotropy, continued from the converged state (14 atoms, 250 k-points, 2,000-point k-mesh for the non-self-consistent bands, spin-polarised): 4.3 min on 4 vCPUs (Intel Xeon).", "Together these used 19 vCPU-minutes."]}}